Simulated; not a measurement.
{"title": "Diffusion of Cu through MoSi₂, as an interstitial", "series": ["Cu in silicides, between the sites", "Guests in MoSi₂, between the sites"], "method": "Plane-wave PAW DFT in our DFT code, in a neutral periodic cell of the ideal crystal, of fixed size, at 0 K, with no zero-point energy or spin–orbit coupling. The learned potentials PET-MAD-S 1.6 and PET-OMat-S 1.0 proposed starting structures, and give none of the values. r²SCAN relaxed them with quicker settings: a 2×2×2 k-mesh, a smearing of 0.2 eV, coarser grids, larger cores for a host's late metals, and plane waves that fade out around 390 eV. r²SCAN's energies are single points at those structures, on a 5×5×5 mesh (interpolated from a coarser one) with that cutoff at 450 eV and a search for lower electronic and magnetic states, and are extrapolated from a smearing of 0.1 eV to none. PBEsol, RPBE and optB86b-vdW gave single points on the coarse mesh, with spin only where r²SCAN has moments and with those structures stretched to each one's own lattice, and take r²SCAN's correction for the mesh.", "search": "As the barrier was high, each potential led a search of its own. In the one that is kept, the potential found 4 forms and tried 34 paths between them. Over both, r²SCAN made 16 relaxations, screened the saddles that could matter by single points, and made 9 climbing-image elastic bands, from bent starts. No saddle's vibrations were calculated. The search lets the guest push out a host atom that stays near, but adds no other defect to the ideal crystal. This is diffusion through the perfect lattice, while in a real film grain boundaries are often much faster.", "definitions": "The migration barrier is the highest saddle of the lowest path found on which the guest can travel without end, over the defect's lowest form. The highest saddle over the guest's own element is the solution energy plus the barrier. The guest comes from face-centred cubic Cu. A relaxation volume is by how much the defect would swell the crystal at a fixed shape (which the bulk modulus also assumes), and directions are on the conventional cell's three axes.", "known_errors": "Interstitials' barriers in compounds haven't been checked against measurements. In tests, a final mesh 1.6 times as dense moved 9 barriers by 0.01 eV on average (0.4% of their size, and 0.03 eV at most), and 21 vacancies' formation energies by 0.03 eV on average (1.4% of their size, and 0.13 eV at most). Cells of twice the size moved 14 barriers by 0.09 eV on average (3.0% of their size, and 0.39 eV at most), and 12 vacancies' formation energies by 0.07 eV on average (2.3% of their size, and 0.29 eV at most). VASP in our DFT code's place moved 7 barriers by 0.01 eV on average (0.3% of their size, and 0.02 eV at most), and 4 vacancies' formation energies by 0.01 eV on average (0.3% of their size, and 0.02 eV at most). The search can miss a lower path or form. Of 53 routes that a test searched again, twice as hard and with other potentials, 4 ended with a saddle or a resting form over 0.1 eV lower, and 2 with one that much higher, by up to 23% of the barrier. ", "host": {"name": "MoSi₂", "structure": "tetragonal MoSi₂ type", "space_group": "I4/mmm (139)", "r²SCAN lattice constants, Å": [3.202, 3.202, 7.819], "r²SCAN bulk modulus, GPa": 219, "supercell": "192 sites, at least 15.01 Å from their images", "formation energy, eV per atom": {"r²SCAN": -0.47, "PBEsol": -0.6, "RPBE": -0.46, "optB86b-vdW": -0.46}, "r²SCAN mean Bader charges, e": {"Mo": 0.15, "Si": -0.08}, "r²SCAN chemical potentials, in eV from the pure elements'": {"Mo-rich": {"Mo": 0.0, "Si": -0.71}, "Si-rich": {"Mo": -1.41, "Si": 0.0}}}, "values": {"migration barrier, eV": {"r²SCAN": 3.39, "PBEsol": 3.24, "RPBE": 3.08, "optB86b-vdW": 3.14}, "solution energy, eV": {"r²SCAN": 3.09, "PBEsol": 3.11, "RPBE": 3.13, "optB86b-vdW": 3.0}, "highest saddle over the guest's own element, eV": {"r²SCAN": 6.49, "PBEsol": 6.36, "RPBE": 6.21, "optB86b-vdW": 6.14}, "directions": "That barrier is for travel within the (0 0 1) plane or any equivalent.", "migration barrier in all three dimensions (an upper bound), eV": {"r²SCAN": 3.86, "PBEsol": 3.73, "RPBE": 3.51, "optB86b-vdW": 3.54}, "agreement": "r²SCAN, PBEsol, RPBE and optB86b-vdW put the migration barrier from 3.08 to 3.39 eV, a spread of 9% of r²SCAN's value."}, "rates": {"about": "Each is log₁₀ of a rate in s⁻¹, as ν exp(−E/kT) with that functional's energy. ν is 7.1 THz, the frequency in a sine-shaped well of the limiting hop's r²SCAN height, length and mass. That leaves out the entropy and the number of equivalent hops, which can add two or more decades, and an error of 0.1 eV is 0.75 decades at 400 °C.", "one interstitial's passages over the highest saddle": {"100 °C": {"r²SCAN": -33.0, "PBEsol": -30.9, "RPBE": -28.8, "optB86b-vdW": -29.6}, "400 °C": {"r²SCAN": -12.6, "PBEsol": -11.4, "RPBE": -10.2, "optB86b-vdW": -10.7}, "800 °C": {"r²SCAN": -3.1, "PBEsol": -2.4, "RPBE": -1.6, "optB86b-vdW": -1.9}}}, "the lowest form, in r²SCAN": {"form": "The guest lies off the sites, 1.73 Å from the nearest.", "guest's nearest atoms' distances, Å": {"Si": [2.09, 2.09, 2.09, 2.09], "Mo": [2.58, 2.58, 2.58, 2.58]}, "guest's Bader charge, e": -1.85, "guest's Bader volume, Å³": 13.9, "guest's moment, μB": 0.0, "relaxation volume, Å³": 16.8, "atoms around the guest (x y z from it, Å)": "Si 1.96 0.00 -0.72; Si 0.00 -1.96 0.73; Si 0.00 1.96 0.73; Si -1.96 0.00 -0.72; Mo 0.00 -1.65 -1.99; Mo 0.00 1.65 -1.99; Mo 1.65 0.00 1.99; Mo -1.65 0.00 1.99"}, "the highest saddle, in r²SCAN": {"on a hop in which": "the guest moves 2.26 Å", "guest's nearest atoms' distances, Å": {"Si": [1.97, 2.01, 2.52, 2.52], "Mo": [2.23]}, "guest's moment, μB": 0.0, "relaxation volume, Å³": 20.4, "atoms around the guest (x y z from it, Å)": "Si 1.39 -1.38 0.16; Si -1.01 1.00 -1.43; Mo -0.92 0.92 1.82; Si 0.79 2.38 0.30; Si -2.38 -0.79 0.30; Mo 0.85 -0.86 -2.38; Si 2.42 0.80 -1.08; Si -0.80 -2.42 -1.08; Mo 2.40 0.73 1.55; Mo -0.73 -2.40 1.55; Si 0.80 -0.80 2.86; Si -2.42 2.41 0.31; Mo 0.82 2.40 -2.39; Mo -2.40 -0.83 -2.39"}, "path": {"about": "Energies here are r²SCAN's with the quicker settings, over form A, which is the lowest with the final ones. These hops can be repeated without end, and each round advances the guest by 2.26 Å along [1 1 0] on average.", "forms": {"A": {"energy, eV": 0.0, "form": "The guest lies off the sites, 1.73 Å from the nearest."}}, "hops": [{"from": "A", "to": "A", "in which": "the guest moves 2.26 Å", "top, eV": 3.39}]}, "run_times": ["r²SCAN relaxation of the perfect supercell, in our DFT code (192 atoms): 129 s on 16 vCPUs (AMD EPYC).", "r²SCAN single points at the full cutoff, on the fine mesh with a search for lower electronic states, and on the coarse mesh, in our DFT code, 4 runs (192 to 193 atoms): 718 to 816 s each on 32 vCPUs (AMD EPYC).", "single points in PBEsol, RPBE, optB86b-vdW, in our DFT code, 2 runs (192 to 193 atoms): 216 to 1,259 s each on 8 vCPUs (AMD EPYC).", "relaxations of a reference crystal or molecule in each functional, in our DFT code, 8 runs (1 to 8 atoms): 5 to 59 s each on 8 vCPUs (AMD EPYC).", "a search for forms and paths with the learned potential PET-OMat-S 1.0, which only proposes structures (193 atoms): 1,607 s on 8 vCPUs (AMD EPYC).", "a stretch of the search for the lowest path, which is many r²SCAN relaxations and elastic bands, in our DFT code, 5 runs (193 atoms): 2 to 3,844 s each on 16 vCPUs (AMD EPYC, Intel Xeon).", "a search for forms and paths with the learned potential PET-MAD-S 1.6, which only proposes structures (193 atoms): 1,954 s on 8 vCPUs (Intel Xeon)."]}